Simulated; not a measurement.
{"property": "how strain changes a point defect's energies", "host": "germanium", "formula": "Ge", "defect": "Nb on a site of Ge", "symbol": "Nb_Ge", "method": "Plane-wave PAW DFT, in a supercell of 256 sites with one k-point away from Γ, Gaussian smearing of 0.01 eV and no symmetry, at 0 K and without vibrations, dispersion or spin–orbit coupling. Each charge starts from its own lowest site, structure and spin, which a search of many sites, rebonded shapes and random moves had found in r²SCAN and HSE06, without strain. Other low shapes or spins were tried again here, and any that came lower was taken. HSE06 relaxed the atoms to 0.005 eV/Å without strain, and to 0.01 at each strain of the series. DD-r²SCAN and r²SCAN each moved the atoms again, without strain. Each method has its own lattice and elastic constants, and its cutoff's middle is 390 eV in HSE06, 450 eV in DD-r²SCAN and 450 eV in r²SCAN. DD-r²SCAN is a dielectric-dependent global hybrid on r²SCAN, whose 5.8% of exact exchange is the inverse of r²SCAN's optical permittivity. Each relaxed cell was searched for lower electronic states, with an open shell's net spin held. A strained one starts from the unstrained structure and magnetic order, so another form may come lower under strain. Dipoles come from the stress less the perfect supercell's, averaged over the defect's own symmetry. Charged formation energies have Kumagai and Oba's correction, with r²SCAN's static permittivity and its slope in the strain. Their dipoles take the band edge's own slope, in place of the program's estimated offset.", "known_error": "Against measurements, and as a share of their mean size, HSE06 missed the volumes of 12 dopants in Si, Ge, GaAs and diamond by 20% on average, the pressure shifts of 16 levels in Si, Ge, GaAs and InP by 19%, and the traceless dipoles of 6 defects in Si and diamond by 26%, with every clear sign right. Most of those levels' shifts are largely the band's own. No other host was checked, and so no oxide or nitride.", "definitions": "Strain and stress are positive in tension. The conventional cell's a lies along x and its b in the plane of x and y, and tensors are listed as xx, yy, zz, yz, xz and xy. The elastic dipole is minus the formation energy's slope in the strain, with the atoms' chemical potentials fixed. The relaxation volume is that energy's slope in the pressure, where 1 Å³ is 6.24 meV/GPa. It's the crystal's change of volume at a fixed number of sites. An atom's listed neighbours are only its nearest, and may leave out bonds that are over about a tenth longer. A charged defect's values depend on where its electrons go, and have the Fermi level tied to the valence band's top unless they name the conduction band. Where a strain splits either edge, dipoles and slopes take its mean, while the series takes the highest valence state and the lowest conduction one. Germanium's gap and conduction edge are taken at L, as in the real crystal, though a method can put Γ lower. Under biaxial strain the crystal is a film on the named plane with a free face, and under uniaxial stress a bar along the named direction with free sides, both by linear elasticity. Slopes are for the printed orientation under each equivalent plane or direction. The series takes at each sign the one that lowers the energy most, as if the defect could turn. Each charge is oriented and turned by itself, so the difference of two charges' printed slopes needn't be a level's.", "notes": ["In this host relaxation volumes, and the slopes that follow from them, depend on the supercell's size. In r²SCAN a larger supercell changed 9 of 13 tested states' relaxation volumes in this host by 12 to 36%."], "host_crystal": {"space_group": "Fd-3m", "a_b_c_Å": {"HSE06": [5.686, 5.686, 5.686], "DD-r²SCAN": [5.667, 5.667, 5.667], "r²SCAN": [5.676, 5.676, 5.676]}, "volume_per_atom_Å3": {"HSE06": 22.98, "DD-r²SCAN": 22.75, "r²SCAN": 22.86}, "bulk_modulus_GPa": {"HSE06": 72, "DD-r²SCAN": 74, "r²SCAN": 72}, "elastic_constants_in_HSE06_GPa": {"C11": 128, "C12": 44, "C44": 68}, "band_gap_eV": {"HSE06": 0.74, "DD-r²SCAN": 0.67, "r²SCAN": 0.43}, "gap_under_pressure_meV_per_GPa": {"HSE06": 50.6, "DD-r²SCAN": 48.3, "r²SCAN": 46.5}, "dipole_to_add_per_unit_charge_for_the_conduction_band_in_HSE06_eV": [3.7, 3.7, 3.7, 0.0, 0.0, 0.0]}, "states": [{"charge": 0, "net_spin_μB": 1, "structure_in_HSE06": {"point_group_within_0.04_Å": "-42m", "in_words": "One Nb has 4 Ge at 2.55 Å, and lies on a site of Ge, which in the perfect crystal has 4 neighbours at a mean 2.46 Å. The largest moments, in μB, are 0.85 on Nb.", "nearest_atoms_Å": ["Nb 0.00 0.00 0.00", "Ge -1.49 -1.47 -1.47", "Ge 1.49 1.47 -1.47", "Ge 1.49 -1.47 1.47", "Ge -1.49 1.47 1.47"]}, "Bader_charges_and_volumes_in_HSE06": "Nb +1.02 e and 21.2 Å³", "elastic_dipole_eV": {"HSE06": [5.9, 3.5, 3.5, 0.0, 0.0, 0.0], "DD-r²SCAN": [6.1, 3.8, 3.8, 0.0, 0.0, 0.0], "r²SCAN": [5.9, 3.7, 3.7, 0.0, 0.0, 0.0]}, "relaxation_volume_Å3": {"HSE06": 9.5, "DD-r²SCAN": 9.9, "r²SCAN": 9.9}, "slopes_of_the_formation_energy": {"meV_per_%_of_biaxial_strain": {"(0 0 1), (0 1 0)": {"HSE06": -69, "DD-r²SCAN": -72, "r²SCAN": -70}, "(1 0 0)": {"HSE06": -29, "DD-r²SCAN": -34, "r²SCAN": -33}}, "meV_per_%_of_strain_under_uniaxial_stress": {"[1 1 0], [1 -1 0], [1 0 -1], [1 0 1]": {"HSE06": -34, "DD-r²SCAN": -36, "r²SCAN": -34}, "[0 1 1], [0 1 -1]": {"HSE06": -14, "DD-r²SCAN": -17, "r²SCAN": -16}}}}, {"charge": -1, "net_spin_μB": 2, "structure_in_HSE06": {"point_group_within_0.04_Å": "-43m", "in_words": "One Nb has 4 Ge at 2.54 Å, and lies on a site of Ge, which in the perfect crystal has 4 neighbours at a mean 2.46 Å. The largest moments, in μB, are 1.53 on Nb.", "nearest_atoms_Å": ["Nb 0.00 0.00 0.00", "Ge -1.47 -1.47 1.47", "Ge 1.47 1.47 1.47", "Ge 1.47 -1.47 -1.47", "Ge -1.47 1.47 -1.47"]}, "Bader_charges_and_volumes_in_HSE06": "Nb +0.96 e and 21.3 Å³", "elastic_dipole_eV": {"HSE06": [4.8, 4.8, 4.8, 0.0, 0.0, 0.0], "DD-r²SCAN": [4.9, 4.9, 4.9, 0.0, 0.0, 0.0], "r²SCAN": [4.7, 4.7, 4.7, 0.0, 0.0, 0.0]}, "relaxation_volume_Å3": {"HSE06": 10.6, "DD-r²SCAN": 10.7, "r²SCAN": 10.4}, "relaxation_volume_with_the_Fermi_level_at_the_conduction_band_Å3": {"HSE06": 2.5, "DD-r²SCAN": 2.9, "r²SCAN": 3.0}, "slopes_of_the_formation_energy": {"meV_per_%_of_biaxial_strain": {"(0 0 1), (0 1 0), (1 0 0)": {"HSE06": -62, "DD-r²SCAN": -64, "r²SCAN": -61}}, "meV_per_%_of_strain_under_uniaxial_stress": {"[1 1 0], [1 -1 0], [1 0 -1], [0 1 1], [1 0 1], [0 1 -1]": {"HSE06": -30, "DD-r²SCAN": -31, "r²SCAN": -30}}}}], "levels": [{"transition": "(0/-1)", "notes": ["In r²SCAN it lies outside the gap."], "above_the_valence_band_eV": {"HSE06": 0.14, "DD-r²SCAN": 0.07, "r²SCAN": -0.02}, "growth_of_its_distance_from_the_valence_band_meV_per_GPa": {"HSE06": 7, "DD-r²SCAN": 5, "r²SCAN": 3}, "growth_of_its_distance_from_the_conduction_band_meV_per_GPa": {"HSE06": 44, "DD-r²SCAN": 44, "r²SCAN": 43}}], "agreement_of_the_methods": "Each of the defect's volumes and slopes has 3 methods. Of the 11 that aren't close to zero, they agree on every sign, and their range is a median 5% of the largest size. They agree on the order of the charges' volumes.", "series_in_HSE06": {"hydrostatic_pressure": {"volume_change_%": [-1.5, 0.0, 1.5], "pressure_GPa": [1.13, 0.0, -1.04], "band_gap_eV": [0.796, 0.74, 0.686], "charge_0": {"change_in_formation_energy_meV": [66, 0, -63], "mean_distance_from_Nb_to_its_4_nearest_Ge_Å": [2.541, 2.551, 2.561]}, "charge_-1": {"change_in_formation_energy_meV": [73, 0, -71], "mean_distance_from_Nb_to_its_4_nearest_Ge_Å": [2.529, 2.54, 2.551]}, "(0/-1)_above_the_valence_band_eV": [0.152, 0.145, 0.137]}, "biaxial_strain_on_(0 0 1)_unless_another_is_named": {"strain_%": [-2.0, -1.0, 0.0, 1.0, 2.0], "stress_GPa": [-3.05, -1.47, 0.0, 1.36, 2.62], "volume_change_per_unit_strain": 1.3, "band_gap_eV": [0.715, 0.735, 0.74, 0.598, 0.45], "rise_of_the_valence_top_beyond_its_mean_slope_meV": [101, 48, 0, 91, 179], "what_spin–orbit_coupling_would_add_to_that_rise_meV": [1, 0, 0, -35, -54], "charge_0": {"plane": ["(1 0 0)", "(1 0 0)", null, "(0 0 1)", "(0 0 1)"], "change_in_formation_energy_meV": [24, 22, 0, -76, -162], "mean_distance_from_Nb_to_its_4_nearest_Ge_Å": [2.534, 2.542, 2.551, 2.559, 2.568]}, "charge_-1": {"change_in_formation_energy_meV": [3, 10, 0, -157, -317], "mean_distance_from_Nb_to_its_4_nearest_Ge_Å": [2.524, 2.532, 2.54, 2.549, 2.559]}, "(0/-1)_above_the_valence_band_eV": [0.124, 0.133, 0.145, 0.064, -0.01], "notes": ["At +2%, (0/-1) lies in the valence band, so the charge 0 isn't stable in the gap there, though the supercell holds it."]}, "uniaxial_stress_along_[1 1 0]_unless_another_is_named": {"strain_%": [-1.0, 0.0, 1.0], "stress_GPa": [-1.42, 0.0, 1.35], "volume_change_per_unit_strain": 0.64, "band_gap_eV": [0.639, 0.74, 0.616], "rise_of_the_valence_top_beyond_its_mean_slope_meV": [68, 0, 44], "what_spin–orbit_coupling_would_add_to_that_rise_meV": [-27, 0, -12], "charge_0": {"direction": ["[0 1 1]", null, "[1 1 0]"], "change_in_formation_energy_meV": [7, 0, -38], "mean_distance_from_Nb_to_its_4_nearest_Ge_Å": [2.547, 2.551, 2.555]}, "charge_-1": {"change_in_formation_energy_meV": [-41, 0, -77], "mean_distance_from_Nb_to_its_4_nearest_Ge_Å": [2.536, 2.54, 2.545]}, "(0/-1)_above_the_valence_band_eV": [0.097, 0.145, 0.105]}}, "run_times": ["r²SCAN relaxation and search for lower states of the perfect supercell, in the DFT code (256 atoms): 252 s on 32 vCPUs (AMD EPYC).", "r²SCAN relaxation, in the DFT code, 2 runs (256 atoms): 607 to 1,136 s each on 32 vCPUs (Intel Xeon).", "HSE06 relaxation and search for lower states of the perfect supercell, in the DFT code (256 atoms): 84 s on one H200.", "HSE06 relaxation and search for lower states, in the DFT code, 2 runs (256 atoms): 99 to 361 s each on one H100.", "HSE06 relaxations and searches for lower states under strain of the perfect supercell, in the DFT code, 5 runs (256 atoms): 146 to 285 s each on one H200.", "HSE06 relaxations and searches for lower states under strain, in the DFT code, 2 runs (256 atoms): 718 to 2,101 s each on one H100.", "DD-r²SCAN relaxation and search for lower states of the perfect supercell, in the DFT code (256 atoms): 108 s on one H200.", "DD-r²SCAN relaxation and search for lower states, in the DFT code, 2 runs (256 atoms): 115 to 315 s each on one H100.", "r²SCAN relaxation and search for lower states, in the DFT code, 2 runs (256 atoms): 1,059 to 3,273 s each on 32 vCPUs (AMD EPYC 9755)."]}